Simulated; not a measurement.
{"material": "amorphous Si₆₅La₂₁Sc₁₄ oxide", "family": "silicate, aluminate and oxynitride glasses", "design": {"Al": 0, "Mg": 0, "Sr": 0, "La": 21, "Y": 0, "Sc": 14, "Ta": 0, "Ti": 0, "nitrogen": 0}, "nominal_atomic_percent": {"Si": 23.01, "La": 7.43, "Sc": 4.96, "O": 64.6}, "method": "One small cell of this glass, which a learned potential quenched from the melt. r²SCAN in the DFT code relaxed the atoms without spin, in a cell whose volume the potential had set, and HSE06 was run on the result. A gap lies between a cell's highest filled and lowest empty levels at Γ, so tail and defect states count. The formation energy is from the elements' crystals and O₂ and N₂ molecules, with no correction. The quench is many orders of magnitude faster than any real melt's, and the glass has no hydrogen or pores, so a deposited film may be denser or lighter. This composition may crystallise or unmix when it is really melted.", "check_against_measurements": "None of these values has been checked against measurements.", "atoms_in_the_cell": {"La": 6, "O": 51, "Sc": 4, "Si": 18}, "shows_crystalline_order": false, "formation_energy_ev_per_atom": -3.168, "r2scan_gap_ev": 4.417, "hse06_gap_ev": 5.728, "relaxation": {"converged": true, "steps": 7, "energy_change_ev": -0.096, "largest_force_left_ev_per_angstrom": 0.039}, "structure_from_the_learned_potential": {"cubic_cell_side_angstrom": 10.46, "positions_angstrom": {"La": [[5.821, 5.698, 6.637], [6.665, 2.894, 3.816], [5.178, 6.854, 3.182], [6.6, 1.931, 9.953], [9.889, 3.202, 0.963], [4.823, 10.147, 6.289]], "O": [[4.987, 1.206, 8.278], [8.837, 2.586, 3.091], [0.036, 5.164, 2.348], [6.607, 6.432, 9.531], [7.98, 0.501, 0.44], [1.021, 2.563, 6.637], [9.639, 4.29, 7.396], [8.876, 0.021, 3.711], [2.066, 3.424, 1.004], [1.884, 7.949, 6.42], [9.881, 8.459, 5.654], [3.423, 0.203, 2.582], [1.425, 6.389, 4.384], [4.205, 7.466, 10.135], [3.366, 3.182, 9.085], [0.059, 1.239, 1.799], [8.808, 5.471, 0.049], [4.296, 8.899, 4.385], [3.806, 6.262, 5.659], [8.948, 6.913, 3.779], [6.365, 0.521, 4.577], [8.792, 8.503, 0.679], [3.128, 8.03, 2.301], [7.667, 2.941, 5.958], [6.347, 9.017, 10.236], [5.994, 5.112, 4.433], [4.015, 1.276, 0.227], [1.636, 9.315, 4.186], [5.497, 8.06, 7.807], [0.734, 2.952, 9.425], [6.731, 3.985, 0.628], [7.323, 8.611, 4.892], [0.829, 0.001, 6.444], [8.085, 6.633, 6.44], [2.051, 4.008, 3.559], [5.929, 1.329, 1.892], [3.607, 5.406, 1.903], [7.097, 6.423, 1.699], [2.364, 0.742, 8.582], [4.056, 2.782, 2.546], [7.272, 4.289, 8.187], [0.045, 9.954, 9.586], [10.364, 4.325, 4.936], [1.571, 5.255, 6.747], [6.941, 9.262, 2.397], [0.541, 1.483, 4.355], [1.985, 5.402, 9.824], [0.619, 7.647, 0.668], [9.707, 7.568, 8.818], [3.068, 1.059, 5.552], [8.694, 2.0, 8.367]], "Sc": [[8.711, 6.009, 8.37], [0.396, 1.06, 8.504], [9.288, 6.767, 1.85], [2.585, 6.873, 0.636]], "Si": [[8.602, 7.576, 5.194], [0.92, 9.01, 5.635], [9.836, 1.278, 3.241], [1.501, 1.315, 5.623], [7.354, 9.919, 3.87], [2.058, 3.82, 9.838], [7.486, 9.504, 0.847], [10.135, 8.485, 10.069], [7.174, 5.504, 0.372], [0.488, 4.101, 6.426], [2.988, 3.962, 2.242], [5.582, 7.809, 9.408], [3.072, 9.254, 3.357], [2.233, 6.457, 5.822], [8.269, 3.238, 7.399], [0.788, 5.021, 3.767], [4.336, 1.306, 1.837], [3.619, 1.542, 9.104]]}}, "structure_relaxed_by_dft": {"cubic_cell_side_angstrom": 10.46, "positions_angstrom": {"La": [[5.827, 5.655, 6.656], [6.672, 2.902, 3.817], [5.134, 6.831, 3.165], [6.556, 1.921, 9.968], [9.845, 3.145, 0.936], [4.829, 10.119, 6.29]], "O": [[4.956, 1.185, 8.266], [8.837, 2.583, 3.1], [0.036, 5.184, 2.339], [6.64, 6.432, 9.531], [7.991, 0.528, 0.462], [1.036, 2.57, 6.62], [9.632, 4.28, 7.387], [8.894, 0.018, 3.72], [2.048, 3.417, 0.985], [1.89, 7.954, 6.418], [9.885, 8.448, 5.67], [3.412, 0.198, 2.584], [1.446, 6.381, 4.39], [4.253, 7.435, 10.171], [3.375, 3.171, 9.086], [0.067, 1.232, 1.812], [8.837, 5.486, 0.028], [4.253, 8.874, 4.378], [3.808, 6.259, 5.7], [8.963, 6.923, 3.788], [6.382, 0.517, 4.594], [8.797, 8.516, 0.69], [3.073, 8.028, 2.29], [7.601, 2.971, 5.986], [6.36, 9.028, 10.257], [5.97, 5.117, 4.457], [4.031, 1.271, 0.219], [1.614, 9.333, 4.183], [5.504, 8.076, 7.834], [0.736, 2.96, 9.398], [6.795, 3.967, 0.633], [7.333, 8.615, 4.908], [0.831, 0.008, 6.429], [8.089, 6.62, 6.435], [2.034, 4.005, 3.543], [5.919, 1.322, 1.906], [3.59, 5.393, 1.884], [7.122, 6.386, 1.711], [2.337, 0.732, 8.601], [4.046, 2.785, 2.524], [7.281, 4.281, 8.213], [0.004, 9.988, 9.579], [10.362, 4.339, 4.927], [1.563, 5.25, 6.746], [6.967, 9.276, 2.409], [0.559, 1.509, 4.34], [2.007, 5.402, 9.791], [0.626, 7.665, 0.629], [9.694, 7.607, 8.805], [3.083, 1.085, 5.548], [8.703, 1.998, 8.358]], "Sc": [[8.753, 6.032, 8.378], [0.389, 1.065, 8.482], [9.281, 6.781, 1.86], [2.587, 6.877, 0.606]], "Si": [[8.6, 7.574, 5.205], [0.921, 9.01, 5.634], [9.837, 1.279, 3.25], [1.517, 1.318, 5.612], [7.371, 9.919, 3.881], [2.063, 3.822, 9.821], [7.501, 9.528, 0.86], [10.127, 8.514, 10.074], [7.216, 5.493, 0.365], [0.475, 4.099, 6.416], [2.964, 3.946, 2.225], [5.615, 7.808, 9.426], [3.047, 9.249, 3.34], [2.239, 6.458, 5.835], [8.253, 3.238, 7.412], [0.786, 5.029, 3.757], [4.326, 1.298, 1.838], [3.601, 1.529, 9.097]]}}, "run_times": ["a learned potential's quench at 7 K/ps in LAMMPS, 4 melts to a run, 4 runs (401 atoms): 2,743 to 3,949 s each on 4 vCPUs (AMD EPYC, Intel Xeon).", "a learned potential's quench of 6 small cells in LAMMPS (79 atoms): 244 s on 4 vCPUs (AMD EPYC).", "r²SCAN relaxation, 6 runs (79 to 82 atoms): 27 to 97 s each on 16 vCPUs (AMD EPYC, Intel Xeon).", "r²SCAN single point, 6 runs (79 to 82 atoms): 5 to 14 s each on 16 vCPUs (AMD EPYC, Intel Xeon).", "HSE06 single point, 6 runs (79 to 82 atoms): 14 to 37 s each on 16 vCPUs (AMD EPYC, Intel Xeon)."]}